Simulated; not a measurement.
{"property": "how strain changes a point defect's energies", "host": "rutile GeO2", "formula": "GeO2", "defect": "Cr on a site of Ge", "symbol": "Cr_Ge", "method": "Plane-wave PAW DFT, in a supercell of 144 sites with one k-point away from Γ, Gaussian smearing of 0.01 eV and no symmetry, at 0 K and without vibrations, dispersion or spin–orbit coupling. Each charge starts from its own lowest site, structure and spin, which a search of many sites, rebonded shapes and random moves had found in r²SCAN and HSE06, without strain. HSE06 relaxed the atoms to 0.005 eV/Å without strain, and to 0.01 at each strain of the series. DD-r²SCAN and r²SCAN each moved the atoms again, without strain. Each method has its own lattice and elastic constants, and its cutoff's middle is 510 eV in HSE06, 570 eV in DD-r²SCAN and 570 eV in r²SCAN. DD-r²SCAN is a dielectric-dependent global hybrid on r²SCAN, whose 24.9% of exact exchange is the inverse of r²SCAN's optical permittivity. G₀W₀ gives only the slope of the host's gap, on r²SCAN's orbitals and lattice and among 4×4×4 k-points, and warned that its gap or screening isn't converged. Each relaxed cell was searched for lower electronic states, with an open shell's net spin held. A strained one starts from the unstrained structure and magnetic order, so another form may come lower under strain. Dipoles come from the stress less the perfect supercell's, averaged over the defect's own symmetry. Charged formation energies have Kumagai and Oba's correction, with r²SCAN's static permittivity and its slope in the strain. Their dipoles take the band edge's own slope, in place of the program's estimated offset.", "known_error": "Against measurements, and as a share of their mean size, HSE06 missed the volumes of 12 dopants in Si, Ge, GaAs and diamond by 20% on average, the pressure shifts of 16 levels in Si, Ge, GaAs and InP by 19%, and the traceless dipoles of 6 defects in Si and diamond by 26%, with every clear sign right. Most of those levels' shifts are largely the band's own. No other host was checked, and so no oxide or nitride.", "definitions": "Strain and stress are positive in tension. The conventional cell's a lies along x and its b in the plane of x and y, and tensors are listed as xx, yy, zz, yz, xz and xy. The elastic dipole is minus the formation energy's slope in the strain, with the atoms' chemical potentials fixed. The relaxation volume is that energy's slope in the pressure, where 1 Å³ is 6.24 meV/GPa. It's the crystal's change of volume at a fixed number of sites. An atom's listed neighbours are only its nearest, and may leave out bonds that are over about a tenth longer. A charged defect's values depend on where its electrons go, and have the Fermi level tied to the valence band's top unless they name the conduction band. Where a strain splits either edge, dipoles and slopes take its mean, while the series takes the highest valence state and the lowest conduction one. Under biaxial strain the crystal is a film on the named plane with a free face, and under uniaxial stress a bar along the named direction with free sides, both by linear elasticity. The values hold only for the printed form and its copies under the host's symmetry. Any form on an unlike site or along an unlike bond wasn't strained, though it can lie close in energy and have slopes of the other sign.", "notes": ["All the methods share a supercell and k-point that needn't have the host's symmetry. Where an unpaired electron has nearly equal orbitals to choose from, that can pick one or turn the dipole."], "host_crystal": {"space_group": "P4_2/mnm", "a_b_c_Å": {"HSE06": [4.408, 4.408, 2.861], "DD-r²SCAN": [4.369, 4.369, 2.844], "r²SCAN": [4.412, 4.412, 2.87]}, "volume_per_atom_Å3": {"HSE06": 9.27, "DD-r²SCAN": 9.05, "r²SCAN": 9.31}, "bulk_modulus_GPa": {"HSE06": 244, "DD-r²SCAN": 274, "r²SCAN": 241}, "elastic_constants_in_HSE06_GPa": {"C11": 330, "C12": 179, "C13": 183, "C33": 603, "C44": 158, "C66": 261}, "band_gap_eV": {"HSE06": 3.85, "DD-r²SCAN": 5.43, "r²SCAN": 2.5}, "gap_under_pressure_meV_per_GPa": {"HSE06": 52.8, "DD-r²SCAN": 52.1, "r²SCAN": 51.4, "G₀W₀": 64.3}, "dipole_to_add_per_unit_charge_for_the_conduction_band_in_HSE06_eV": [11.6, 11.6, 20.1, 0.0, 0.0, 0.0]}, "states": [{"charge": 1, "net_spin_μB": 1, "structure_in_HSE06": {"point_group_within_0.04_Å": "mmm", "in_words": "One Cr has 6 O at 1.84 to 1.87 Å, and lies on a site of Ge, which in the perfect crystal has 6 neighbours at a mean 1.88 Å. The largest moments, in μB, are 1.21 on Cr.", "nearest_atoms_Å": ["Cr 0.00 0.00 0.00", "O -0.84 -0.84 1.40", "O -0.84 -0.84 -1.40", "O 0.84 0.84 -1.40", "O 0.84 0.84 1.40", "O -1.32 1.32 0.00", "O 1.32 -1.32 0.00"]}, "Bader_charges_and_volumes_in_HSE06": "Cr +2.31 e and 6.2 Å³; the perfect host's Ge +2.64 e and 5.9 Å³; the perfect host's O -1.32 e and 11.0 Å³", "elastic_dipole_eV": {"HSE06": [-0.5, -0.5, -0.6, 0.0, 0.0, 2.4], "DD-r²SCAN": [-0.3, -0.3, 0.0, 0.0, 0.0, 2.4], "r²SCAN": [-0.1, -0.1, 0.5, 0.0, 0.0, 1.9]}, "relaxation_volume_Å3": {"HSE06": -0.3, "DD-r²SCAN": -0.1, "r²SCAN": 0.0}, "relaxation_volume_with_the_Fermi_level_at_the_conduction_band_Å3": {"HSE06": 8.1, "DD-r²SCAN": 8.2, "r²SCAN": 8.3}, "slopes_of_the_formation_energy": {"meV_per_%_of_biaxial_strain": {"(0 0 1)": {"HSE06": 5, "DD-r²SCAN": 6, "r²SCAN": 4}}, "meV_per_%_of_strain_under_uniaxial_stress": {"[1 0 0]": {"HSE06": 1, "DD-r²SCAN": 1, "r²SCAN": 1}}}}, {"charge": 0, "net_spin_μB": 2, "structure_in_HSE06": {"point_group_within_0.04_Å": "mmm", "in_words": "One Cr has 6 O at 1.89 Å, and lies on a site of Ge, which in the perfect crystal has 6 neighbours at a mean 1.88 Å. The largest moments, in μB, are 1.90 on Cr.", "nearest_atoms_Å": ["Cr 0.00 0.00 0.00", "O -1.34 1.34 0.00", "O 1.34 -1.34 0.00", "O -0.86 -0.86 1.45", "O -0.86 -0.86 -1.45", "O 0.86 0.86 -1.45", "O 0.86 0.86 1.45"]}, "Bader_charges_and_volumes_in_HSE06": "Cr +2.21 e and 6.5 Å³", "elastic_dipole_eV": {"HSE06": [-0.3, -0.3, 2.1, 0.0, 0.0, 0.3], "DD-r²SCAN": [0.2, 0.2, 2.8, 0.0, 0.0, 0.2], "r²SCAN": [0.2, 0.2, 2.7, 0.0, 0.0, 0.0]}, "relaxation_volume_Å3": {"HSE06": 0.0, "DD-r²SCAN": 0.4, "r²SCAN": 0.4}, "slopes_of_the_formation_energy": {"meV_per_%_of_biaxial_strain": {"(0 0 1)": {"HSE06": 19, "DD-r²SCAN": 13, "r²SCAN": 13}}, "meV_per_%_of_strain_under_uniaxial_stress": {"[1 0 0]": {"HSE06": 5, "DD-r²SCAN": 3, "r²SCAN": 3}}}}, {"charge": -1, "net_spin_μB": 3, "structure_in_HSE06": {"point_group_within_0.04_Å": "mmm", "in_words": "One Cr has 6 O at 1.94 to 1.96 Å, and lies on a site of Ge, which in the perfect crystal has 6 neighbours at a mean 1.88 Å. The largest moments, in μB, are 2.72 on Cr.", "nearest_atoms_Å": ["Cr 0.00 0.00 0.00", "O -0.87 -0.87 -1.50", "O 0.87 0.87 -1.50", "O -0.87 -0.87 1.50", "O 0.87 0.87 1.50", "O -1.39 1.39 0.00", "O 1.39 -1.39 0.00"]}, "Bader_charges_and_volumes_in_HSE06": "Cr +1.96 e and 7.3 Å³", "elastic_dipole_eV": {"HSE06": [4.4, 4.4, 7.2, 0.0, 0.0, -2.4], "DD-r²SCAN": [5.6, 5.6, 8.0, 0.0, 0.0, -2.5], "r²SCAN": [4.5, 4.5, 7.1, 0.0, 0.0, -2.3]}, "relaxation_volume_Å3": {"HSE06": 3.2, "DD-r²SCAN": 3.5, "r²SCAN": 3.2}, "relaxation_volume_with_the_Fermi_level_at_the_conduction_band_Å3": {"HSE06": -5.3, "DD-r²SCAN": -4.9, "r²SCAN": -5.0}, "slopes_of_the_formation_energy": {"meV_per_%_of_biaxial_strain": {"(0 0 1)": {"HSE06": -45, "DD-r²SCAN": -62, "r²SCAN": -46}}, "meV_per_%_of_strain_under_uniaxial_stress": {"[1 0 0]": {"HSE06": -12, "DD-r²SCAN": -16, "r²SCAN": -12}}}}], "levels": [{"transition": "(+1/0)", "notes": ["In r²SCAN it lies outside the gap."], "above_the_valence_band_eV": {"HSE06": 0.21, "DD-r²SCAN": 0.42, "r²SCAN": -0.01}, "growth_of_its_distance_from_the_valence_band_meV_per_GPa": {"HSE06": 2, "DD-r²SCAN": 3, "r²SCAN": 2}, "growth_of_its_distance_from_the_conduction_band_meV_per_GPa": {"HSE06": 51, "DD-r²SCAN": 49, "r²SCAN": 49}}, {"transition": "(0/-1)", "above_the_valence_band_eV": {"HSE06": 1.56, "DD-r²SCAN": 1.88, "r²SCAN": 1.13}, "growth_of_its_distance_from_the_valence_band_meV_per_GPa": {"HSE06": 20, "DD-r²SCAN": 19, "r²SCAN": 18}, "growth_of_its_distance_from_the_conduction_band_meV_per_GPa": {"HSE06": 33, "DD-r²SCAN": 33, "r²SCAN": 33}}], "agreement_of_the_methods": "Each of the defect's volumes and slopes has 3 methods. Of the 9 that aren't close to zero, they agree on every sign, and their range is a median 9% of the largest size. They agree on the order of the charges' volumes.", "series_in_HSE06": {"hydrostatic_pressure": {"volume_change_%": [-1.5, 0.0, 1.5], "pressure_GPa": [3.84, 0.0, -3.49], "band_gap_eV": [4.052, 3.854, 3.665], "charge_+1": {"change_in_formation_energy_meV": [-9, 0, 6], "the_same_at_the_conduction_band_meV": [190, 0, -183], "mean_distance_from_Cr_to_its_6_nearest_O_Å": [1.841, 1.849, 1.856]}, "charge_0": {"change_in_formation_energy_meV": [1, 0, 0], "mean_distance_from_Cr_to_its_6_nearest_O_Å": [1.883, 1.891, 1.9]}, "charge_-1": {"change_in_formation_energy_meV": [76, 0, -72], "mean_distance_from_Cr_to_its_6_nearest_O_Å": [1.938, 1.948, 1.957]}, "(+1/0)_above_the_valence_band_eV": [0.223, 0.213, 0.208], "(0/-1)_above_the_valence_band_eV": [1.639, 1.565, 1.492]}, "biaxial_strain_on_(0 0 1)": {"strain_%": [-2.0, -1.0, 0.0, 1.0, 2.0], "stress_GPa": [-8.97, -4.23, 0.0, 3.73, 6.98], "volume_change_per_unit_strain": 1.39, "band_gap_eV": [4.126, 3.977, 3.854, 3.756, 3.685], "rise_of_the_valence_top_beyond_its_mean_slope_meV": [-15, -4, 0, -4, -15], "charge_+1": {"change_in_formation_energy_meV": [-41, -13, 0, -2, -19], "the_same_at_the_conduction_band_meV": [232, 111, 0, -100, -188], "mean_distance_from_Cr_to_its_6_nearest_O_Å": [1.838, 1.843, 1.849, 1.854, 1.86]}, "charge_0": {"change_in_formation_energy_meV": [-33, -18, 0, 21, 44], "mean_distance_from_Cr_to_its_6_nearest_O_Å": [1.879, 1.885, 1.891, 1.897, 1.903]}, "charge_-1": {"change_in_formation_energy_meV": [120, 53, 0, -38, -63], "mean_distance_from_Cr_to_its_6_nearest_O_Å": [1.932, 1.94, 1.948, 1.955, 1.962]}, "(+1/0)_above_the_valence_band_eV": [0.221, 0.208, 0.213, 0.236, 0.277], "(0/-1)_above_the_valence_band_eV": [1.718, 1.636, 1.565, 1.506, 1.458]}, "uniaxial_stress_along_[1 0 0]": {"strain_%": [-1.0, 0.0, 1.0], "stress_GPa": [-2.19, 0.0, 2.19], "volume_change_per_unit_strain": 0.38, "band_gap_eV": [3.891, 3.854, 3.829], "rise_of_the_valence_top_beyond_its_mean_slope_meV": [-7, 0, -6], "charge_+1": {"change_in_formation_energy_meV": [-9, 0, -6], "the_same_at_the_conduction_band_meV": [28, 0, -30], "mean_distance_from_Cr_to_its_6_nearest_O_Å": [1.847, 1.849, 1.85]}, "charge_0": {"change_in_formation_energy_meV": [-5, 0, 5], "mean_distance_from_Cr_to_its_6_nearest_O_Å": [1.89, 1.891, 1.893]}, "charge_-1": {"change_in_formation_energy_meV": [19, 0, -7], "mean_distance_from_Cr_to_its_6_nearest_O_Å": [1.946, 1.948, 1.95]}, "(+1/0)_above_the_valence_band_eV": [0.217, 0.213, 0.224], "(0/-1)_above_the_valence_band_eV": [1.589, 1.565, 1.552]}}, "run_times": ["HSE06 relaxation and search for lower states of the perfect supercell, in the DFT code (144 atoms): 21 s on one H200.", "HSE06 relaxation and search for lower states, in the DFT code, 3 runs (144 atoms): 28 to 39 s each on one H100.", "HSE06 relaxations and searches for lower states under strain of the perfect supercell, in the DFT code, 2 runs (144 atoms): 35 to 42 s each on one H200.", "HSE06 relaxations and searches for lower states under strain of the perfect supercell, in the DFT code (144 atoms): 75 s on one H100.", "HSE06 relaxations and searches for lower states under strain, in the DFT code, 3 runs (144 atoms): 142 to 194 s each on one H100.", "DD-r²SCAN relaxation and search for lower states of the perfect supercell, in the DFT code (144 atoms): 28 s on one H200.", "DD-r²SCAN relaxation and search for lower states, in the DFT code, 3 runs (144 atoms): 37 to 77 s each on one H100.", "r²SCAN relaxation and search for lower states of the perfect supercell, in the DFT code (144 atoms): 155 s on 8 vCPUs (Intel Xeon).", "r²SCAN relaxation and search for lower states, in the DFT code, 3 runs (144 atoms): 240 to 348 s each on 8 vCPUs (Intel Xeon)."]}